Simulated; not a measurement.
{"formula": "Au3VTe4", "space_group": "P-43m", "property": "band gap", "method": {"name": "HSE06, without phonons or spin–orbit coupling, but for the values that name the coupling", "program": "dft", "known_error": "In our tests on 27 semiconductors to which it gave under 1 eV, HSE06 missed the measured gap by 0.2 eV on average."}, "notes": ["The change that spin–orbit coupling makes to the gap is from HSE06 made self-consistent with it.", "In our tests on 16 gaps under 4 eV, HSE06 with the coupling was 0.2 eV narrower than measured on average, and it can be 1 eV narrower in an ionic crystal."], "structure": {"cell": {"a": 6.176}, "sites": [["Au", "3c", 0, 0.5, 0.5], ["V", "1b", 0.5, 0.5, 0.5], ["Te", "4e", 0.2516, 0.2516, 0.2516]], "relaxed_in": "r²SCAN+rVV10", "starting_structure": "a guess, made by putting other elements into another crystal's structure, and relaxing or resizing it with learned potentials"}, "values": {"band_gap_eV": 0.91, "gap_type": "indirect", "valence_top_at": "R", "conduction_bottom_at": "M", "least_direct_gap_eV": 1.23, "least_direct_gap_at": "M", "band_gap_with_spin_orbit_eV": 0.81, "least_direct_gap_with_spin_orbit_eV": 1.25}, "ground_state": {"method": "r²SCAN+rVV10", "program": "dft", "energy_above_hull_meV_per_atom": 104, "band_gap_eV": 0.63, "band_gap_with_spin_orbit_eV": 0.56, "magnetic_order": "none"}, "run_times": {"this_property": ["HSE06 single point with band energies, 2 runs (8 atoms): 16 s (3×3×3 k-mesh, bands at 3 k-points) and 26 s (54 k-points, bands at 7 k-points) on 16 vCPUs (AMD EPYC).", "HSE06 single point (8 atoms, 54 k-points): 15 s on 16 vCPUs (AMD EPYC).", "HSE06+SOC single point with band energies (8 atoms, 3×3×3 k-mesh, bands at 3 k-points): 92 s on 16 vCPUs (AMD EPYC).", "Together these used 40 vCPU-minutes."]}}